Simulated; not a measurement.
{"material": "P6₃/mcm Zr₅Si₃(10-10) on P6₃/mmc WSe₂(0001)", "family": "metals on semiconductors and insulators", "design": {"substrate": "WSe2", "film": "Zr5Si3", "fit": 1}, "method": "One abrupt interface between two stoichiometric slabs in vacuum, at 0 K, with the film strained to the substrate. Indices are on the axes of each space group's standard setting. Each crystal was relaxed beforehand in r²SCAN+rVV10 in VASP. The learned potential PET-MAD ranked its faces and endings, and with D3 chose the arrangement, and but for magnetic metals and some other magnets set the film's thinning and inner displacements and each slab's far face, which DFT holds as they are. r²SCAN+rVV10 in our DFT code (PAW, 480 eV, dipole correction) relaxed up to 6 Å on each side of the interface, and the same atoms of each slab alone, for up to three pairs of endings. The values are those of the pair with the highest work of separation less the cost of its two cuts, which is the potential's less what the bare slabs gain in DFT. Band edges are those of the unstrained bulk crystals in HSE06, plus any spin–orbit shift from r²SCAN in VASP, lined up by the atoms' potentials in each slab's middle, and followed to the interface along any field there.", "check_against_measurements": {"summary": "The barriers were compared with published measurements on 249 pairs, whatever face was measured and with a pair's two barriers related by its measured gap, and were 0.45 eV off for electrons and 0.53 for holes (root mean square), with the largest misses on wide gaps. Their differences between two substrates under one metal beat predicting none, though for electrons only narrowly without the gaps of over 5 eV, but those between two metals on one substrate didn't: they were 0.44 eV off against 0.38, though 70% of those measured at 0.2 eV or more had the right sign. The works were compared with those of 62 pairs, mostly from liquid drops on ceramics or glass and then raised by 28% (the median by which the solid metals' calculated surface energies exceed their liquids' measured surface tensions), and were 0.76 J/m² too high on average, most of all on nitrides, SiC and diamond, and their differences were worse than predicting none (1.04 against 0.54 J/m²). The dipole is unchecked. Where two metals' barriers were calculated to differ by 0.65 eV or more, the measured difference was typically a third of that, so a ranking of metals is the calculation's, and may not hold in real contacts. The 25 electron barriers that were calculated at 0.6 eV or less, with 1.5 eV or more for holes, were 0.5 eV too low on average. About a fifth of the library was added after this comparison: most of its magnets, ordered alloys and semimetals, every crystal of over 24 atoms, and those with Pr, Nd or a noble gas. Eleven electron barriers with those metals, seven of them Cr's, were then 0.77 eV off, or 0.43 without Cr on BN, which was 2.2 eV too low. Three more were stopped unfinished.", "properties": {"electron barrier": {"bar": "missed, with an error in a change of substrate of 0.63 eV, against a bar of 0.40 and 1.31 for predicting no change", "least_change_taken_as_resolved": "0.65 eV"}, "hole barrier": {"bar": "missed, with an error in a change of substrate of 0.80 eV, against a bar of 0.40 and 1.71 for predicting no change", "least_change_taken_as_resolved": "0.8 eV"}}, "failed": {"a barrier's change between two metals on one substrate": "an error of 0.44 eV, against a bar of 0.40 and 0.38 for predicting no change", "work of separation": "an error in a change of 1.04 J/m², against a bar of 0.45 and 0.54 for predicting no change"}}, "known_limit": "Against measurements of liquid metals on crystals with a gap, this method's works of separation did worse than predicting no change. They are those of ideal, clean faces, and can be many times the measured ones, above all on diamond, SiC and nitrides.", "warnings": ["Nothing tests how far the two crystals would react in time, or whether this interface could be grown. Other faces, endings or oxygen contents can give very different values."], "caution": "Some of these results are doubtful; see the notes after them.", "substrate": {"formula": "WSe2", "space_group": "P6_3/mmc", "lattice_lengths_A": [3.299, 3.299, 13.083], "face": "(0001)", "cells_in_the_ending": 1, "outer_planes_before_relaxing": "Se, W at 1.7 Å", "on_the_relaxed_bare_face": "each element's outermost atom lies at a depth of 0.0 Å for Se and 1.7 Å for W", "hse06_gap_eV": 1.42, "r2scan_rvv10_gap_without_spin_orbit_coupling_eV": 1.12, "spin_orbit_coupling_included": true, "bare_ionisation_energy_eV": 5.12, "bare_electron_affinity_eV": 3.7}, "film": {"formula": "Zr5Si3", "space_group": "P6_3/mcm", "lattice_lengths_A": [7.985, 7.985, 5.552], "face": "(10-10)", "cells_in_the_ending": 1, "outer_planes_before_relaxing": "Zr₂, Zr₂ at 0.5 Å, Si₂ at 0.9 Å, Si₂ at 2.5 Å", "on_the_relaxed_bare_face": "each element's outermost atom lies at a depth of 0.0 Å for Zr and 0.4 Å for Si", "note": "The lattice lengths are the unstrained crystal's, and the bare levels the strained film's.", "bare_work_function_eV": 3.52}, "fit": "2 cells of Zr₅Si₃(10-10) on 10 of WSe₂(0001), with [0001] along [1-100], in 94.3 Å² and 184 atoms; the film is strained by +3.3% and +2.9% in the plane and −1.7% along its normal", "values": {"electron_barrier_eV": 0.49, "hole_barrier_eV": 0.92, "work_of_separation_J_per_m2": 1.34, "shortest_distance_across_A": 2.7, "interface_dipole_eV": -0.68}, "standard_errors": {}, "definitions": {"electron_barrier_eV": "The substrate's conduction edge less the Fermi level.", "hole_barrier_eV": "The Fermi level less the substrate's valence edge.", "work_of_separation_J_per_m2": "The energy to part the interface into two relaxed slabs, with the film still strained.", "shortest_distance_across_A": "The shortest distance between an atom of the substrate and one of the film.", "interface_dipole_eV": "How far joining raises the film's levels against the substrate's, from where a common vacuum level puts them."}, "search": ["the learned potential PET-MAD, with D3's dispersion, relaxed 30 placings of 3 pairs of endings, and has a work of separation of 1.76 J/m² for this one", "WSe₂ ends, before relaxing and in one cell of its face, in Se, W at 1.7 Å", "Zr₅Si₃ ends, before relaxing and in one cell of its face, in Zr₂, Zr₂ at 0.5 Å, Si₂ at 0.9 Å, Si₂ at 2.5 Å"], "other_endings": ["in the same DFT with Zr₅Si₃ ending in Zr₂Si₂, Zr₂ at 1.8 Å, Zr₂ at 2.3 Å, Si₂ at 2.7 Å, which ranks 0.63 J/m² behind: electron barrier 0.43 eV, hole barrier 0.99 eV, dipole −0.40 eV and work of separation 0.74 J/m², with a bare work function of 3.73 eV for Zr₅Si₃ and Zr–Se nearest across (its joined cell's furthest atom, of Zr, moved 0.26 Å; less sure, for a rearranged bare slab)", "in the same DFT with Zr₅Si₃ ending in Si₂, Zr₂ at 0.4 Å, Zr₂ at 0.9 Å, Zr₂Si₂ at 2.7 Å, which ranks 0.74 J/m² behind: electron barrier 0.54 eV, hole barrier 0.87 eV, dipole +0.22 eV and work of separation 0.63 J/m², with a bare work function of 4.46 eV for Zr₅Si₃ and Si–Se nearest across (its joined cell's furthest atom, of Zr, moved 0.23 Å; less sure, for a rearranged bare slab)"], "bonding": "shortest distance across 2.70 Å (Zr–Se, the film's atom first); contacts within 1.17 times their covalent radii and 0.7 Å of both atoms' shortest: Zr–Se 19.1 per nm² at 2.70–3.26 Å", "structure": {"cell_A": [[0.0, 5.715, 0.0], [-16.497, 0.0, 0.0], [0.0, 0.0, 50.4]], "symbols": "Se W Se Se W Se Se W Se Se W Se Se W Se Se W Se Se W Se Se W Se Se W Se Se W Se Se W Se Se W Se Se W Se Se W Se Se W Se Se W Se Se W Se Se W Se Se W Se Se W Se Se W Se Se W Se Se W Se Se W Se Se W Se Se W Se Se W Se Se W Se Se W Se Se W Se Se W Se Se W Se Se W Se Se W Se Se W Se Se W Se Se W Se Se W Se Se W Se Se W Se Zr Zr Si Si Zr Zr Zr Zr Si Si Si Si Zr Zr Zr Zr Zr Zr Si Si Zr Zr Zr Zr Si Si Si Si Zr Zr Zr Zr Zr Zr Si Si Zr Zr Zr Zr Si Si Si Si Zr Zr Zr Zr Zr Zr Si Si Zr Zr Zr Zr Si Si Si Si Zr Zr Zr Zr", "substrate_atoms": 120, "positions_from_the_learned_potential_A": [[-11.54, 0.95, 6.74], [-13.19, 1.9, 8.4], [-11.54, 0.95, 10.06], [-13.2, 1.9, 13.38], [-11.55, 0.95, 15.04], [-13.2, 1.9, 16.71], [-11.55, 0.95, 19.92], [-13.2, 1.9, 21.58], [-11.55, 0.95, 23.25], [-13.17, 5.68, 26.47], [-11.58, 4.73, 28.17], [-13.29, 5.69, 29.84], [-13.19, 3.8, 6.74], [-14.84, 4.76, 8.4], [-13.19, 3.8, 10.06], [-14.85, 4.76, 13.38], [-13.2, 3.81, 15.04], [-14.85, 4.76, 16.71], [-13.2, 3.81, 19.92], [-14.85, 4.76, 21.58], [-13.2, 3.81, 23.25], [-14.81, 2.84, 26.43], [-13.21, 1.87, 28.14], [-14.87, 2.86, 29.77], [-8.24, 0.95, 6.74], [-9.89, 1.9, 8.4], [-8.24, 0.95, 10.06], [-9.9, 1.9, 13.38], [-8.25, 0.95, 15.04], [-9.9, 1.9, 16.71], [-8.25, 0.95, 19.92], [-9.9, 1.9, 21.58], [-8.25, 0.95, 23.25], [-9.92, 5.68, 26.51], [-8.24, 4.72, 28.13], [-9.87, 5.63, 29.84], [-9.89, 3.8, 6.74], [-11.54, 4.76, 8.4], [-9.89, 3.8, 10.06], [-11.55, 4.76, 13.38], [-9.9, 3.81, 15.04], [-11.55, 4.76, 16.71], [-9.9, 3.81, 19.92], [-11.55, 4.76, 21.58], [-9.9, 3.81, 23.25], [-11.52, 2.82, 26.51], [-9.87, 1.87, 28.17], [-11.57, 2.77, 29.84], [-4.94, 0.95, 6.74], [-6.59, 1.9, 8.4], [-4.95, 0.95, 10.06], [-6.6, 1.9, 13.38], [-4.95, 0.95, 15.04], [-6.6, 1.9, 16.71], [-4.95, 0.95, 19.92], [-6.6, 1.9, 21.58], [-4.95, 0.95, 23.25], [-6.63, 5.7, 26.42], [-4.97, 4.76, 28.05], [-6.57, 5.71, 29.76], [-6.59, 3.8, 6.74], [-8.24, 4.76, 8.4], [-6.59, 3.8, 10.06], [-8.25, 4.76, 13.38], [-6.6, 3.81, 15.04], [-8.25, 4.76, 16.71], [-6.6, 3.81, 19.92], [-8.25, 4.76, 21.58], [-6.6, 3.81, 23.25], [-8.27, 2.82, 26.46], [-6.59, 1.89, 28.08], [-8.15, 2.83, 29.84], [-1.64, 0.95, 6.74], [-3.3, 1.9, 8.4], [-1.65, 0.95, 10.06], [-3.3, 1.9, 13.38], [-1.65, 0.95, 15.04], [-3.3, 1.9, 16.71], [-1.65, 0.95, 19.92], [-3.3, 1.9, 21.58], [-1.65, 0.95, 23.25], [-3.3, 0.0, 26.4], [-1.61, 4.78, 28.05], [-3.27, 0.02, 29.71], [-3.29, 3.8, 6.74], [-4.95, 4.76, 8.4], [-3.3, 3.8, 10.06], [-4.95, 4.76, 13.38], [-3.3, 3.81, 15.04], [-4.95, 4.76, 16.71], [-3.3, 3.81, 19.92], [-4.95, 4.76, 21.58], [-3.3, 3.81, 23.25], [-4.97, 2.86, 26.39], [-3.34, 1.92, 28.05], [-4.94, 2.91, 29.78], [-14.84, 0.95, 6.74], [-16.49, 1.9, 8.4], [-14.84, 0.95, 10.06], [-0.0, 1.9, 13.38], [-14.85, 0.95, 15.04], [-0.0, 1.9, 16.71], [-14.85, 0.95, 19.92], [-0.0, 1.9, 21.58], [-14.85, 0.95, 23.25], [-16.47, 0.01, 26.4], [-14.86, 4.75, 28.09], [-0.01, 0.05, 29.78], [-16.49, 3.8, 6.74], [-1.65, 4.76, 8.4], [-16.49, 3.8, 10.06], [-1.65, 4.76, 13.38], [-0.0, 3.81, 15.04], [-1.65, 4.76, 16.71], [-0.0, 3.81, 19.92], [-1.65, 4.76, 21.58], [-0.0, 3.81, 23.25], [-1.65, 2.86, 26.4], [-16.48, 1.91, 28.06], [-1.69, 2.88, 29.71], [-0.02, 4.35, 43.66], [-4.89, 1.5, 43.66], [-5.57, 4.35, 43.64], [-15.84, 1.49, 43.65], [-3.49, 4.35, 42.0], [-1.42, 1.49, 42.0], [-6.58, 0.06, 41.4], [-6.58, 2.92, 41.4], [-4.07, 1.49, 41.12], [-0.85, 4.35, 41.12], [-4.96, 4.35, 39.58], [-16.45, 1.49, 39.58], [-2.46, 0.06, 39.22], [-2.46, 2.92, 39.22], [-5.55, 1.49, 38.64], [-15.86, 4.35, 38.64], [-4.44, 4.35, 36.94], [-0.47, 1.49, 36.94], [-1.53, 4.35, 36.94], [-3.39, 1.49, 36.94], [-15.86, 4.36, 35.25], [-5.55, 1.5, 35.25], [-2.46, 0.02, 34.69], [-2.45, 2.88, 34.68], [-16.41, 1.45, 34.3], [-5.0, 4.31, 34.29], [-0.83, 4.28, 32.83], [-4.08, 1.41, 32.83], [-14.83, 0.06, 32.32], [-14.83, 2.91, 32.49], [-1.41, 1.38, 32.0], [-3.51, 4.23, 31.99], [-8.27, 4.35, 43.66], [-13.14, 1.5, 43.66], [-13.82, 4.35, 43.64], [-7.6, 1.49, 43.65], [-11.74, 4.35, 42.0], [-9.67, 1.49, 42.0], [-14.83, 0.06, 41.4], [-14.83, 2.92, 41.4], [-12.32, 1.49, 41.12], [-9.1, 4.35, 41.12], [-13.2, 4.35, 39.58], [-8.21, 1.49, 39.58], [-10.7, 0.06, 39.22], [-10.71, 2.92, 39.22], [-13.79, 1.49, 38.64], [-7.62, 4.35, 38.64], [-12.69, 4.35, 36.94], [-8.72, 1.49, 36.94], [-9.77, 4.35, 36.94], [-11.64, 1.49, 36.94], [-7.61, 4.35, 35.27], [-13.81, 1.49, 35.27], [-10.69, 0.11, 34.67], [-10.72, 2.96, 34.67], [-8.18, 1.54, 34.27], [-13.23, 4.4, 34.27], [-9.06, 4.4, 32.85], [-12.36, 1.54, 32.85], [-6.58, 0.05, 32.48], [-6.59, 2.92, 32.33], [-9.7, 1.65, 31.9], [-11.72, 4.51, 31.9]], "relaxed_positions_A": [[-11.54, 0.95, 6.74], [-13.19, 1.9, 8.4], [-11.54, 0.95, 10.06], [-13.2, 1.9, 13.38], [-11.55, 0.95, 15.04], [-13.2, 1.9, 16.71], [-11.55, 0.95, 19.92], [-13.2, 1.9, 21.58], [-11.55, 0.95, 23.25], [-13.17, 5.69, 26.58], [-11.55, 4.71, 28.25], [-13.32, 5.67, 29.89], [-13.19, 3.8, 6.74], [-14.84, 4.76, 8.4], [-13.19, 3.8, 10.06], [-14.85, 4.76, 13.38], [-13.2, 3.81, 15.04], [-14.85, 4.76, 16.71], [-13.2, 3.81, 19.92], [-14.85, 4.76, 21.58], [-13.2, 3.81, 23.25], [-14.8, 2.84, 26.42], [-13.26, 1.94, 28.2], [-14.88, 2.84, 29.92], [-8.24, 0.95, 6.74], [-9.89, 1.9, 8.4], [-8.24, 0.95, 10.06], [-9.9, 1.9, 13.38], [-8.25, 0.95, 15.04], [-9.9, 1.9, 16.71], [-8.25, 0.95, 19.92], [-9.9, 1.9, 21.58], [-8.25, 0.95, 23.25], [-9.92, 5.68, 26.59], [-8.18, 4.79, 28.2], [-9.86, 5.63, 29.94], [-9.89, 3.8, 6.74], [-11.54, 4.76, 8.4], [-9.89, 3.8, 10.06], [-11.55, 4.76, 13.38], [-9.9, 3.81, 15.04], [-11.55, 4.76, 16.71], [-9.9, 3.81, 19.92], [-11.55, 4.76, 21.58], [-9.9, 3.81, 23.25], [-11.52, 2.82, 26.59], [-9.89, 1.85, 28.25], [-11.58, 2.77, 29.94], [-4.94, 0.95, 6.74], [-6.59, 1.9, 8.4], [-4.95, 0.95, 10.06], [-6.6, 1.9, 13.38], [-4.95, 0.95, 15.04], [-6.6, 1.9, 16.71], [-4.95, 0.95, 19.92], [-6.6, 1.9, 21.58], [-4.95, 0.95, 23.25], [-6.64, 5.69, 26.41], [-5.02, 4.81, 28.11], [-6.56, 5.7, 29.92], [-6.59, 3.8, 6.74], [-8.24, 4.76, 8.4], [-6.59, 3.8, 10.06], [-8.25, 4.76, 13.38], [-6.6, 3.81, 15.04], [-8.25, 4.76, 16.71], [-6.6, 3.81, 19.92], [-8.25, 4.76, 21.58], [-6.6, 3.81, 23.25], [-8.27, 2.83, 26.57], [-6.56, 1.8, 28.14], [-8.12, 2.82, 29.89], [-1.64, 0.95, 6.74], [-3.3, 1.9, 8.4], [-1.65, 0.95, 10.06], [-3.3, 1.9, 13.38], [-1.65, 0.95, 15.04], [-3.3, 1.9, 16.71], [-1.65, 0.95, 19.92], [-3.3, 1.9, 21.58], [-1.65, 0.95, 23.25], [-3.29, -0.01, 26.47], [-1.62, 4.76, 28.12], [-3.27, 0.0, 29.8], [-3.29, 3.8, 6.74], [-4.95, 4.76, 8.4], [-3.3, 3.8, 10.06], [-4.95, 4.76, 13.38], [-3.3, 3.81, 15.04], [-4.95, 4.76, 16.71], [-3.3, 3.81, 19.92], [-4.95, 4.76, 21.58], [-3.3, 3.81, 23.25], [-4.97, 2.87, 26.47], [-3.33, 1.9, 28.12], [-4.94, 2.92, 29.84], [-14.84, 0.95, 6.74], [-16.49, 1.9, 8.4], [-14.84, 0.95, 10.06], [0.0, 1.9, 13.38], [-14.85, 0.95, 15.04], [0.0, 1.9, 16.71], [-14.85, 0.95, 19.92], [0.0, 1.9, 21.58], [-14.85, 0.95, 23.25], [-16.47, 0.01, 26.47], [-14.88, 4.65, 28.14], [0.0, 0.06, 29.84], [-16.49, 3.8, 6.74], [-1.65, 4.76, 8.4], [-16.49, 3.8, 10.06], [-1.65, 4.76, 13.38], [0.0, 3.81, 15.04], [-1.65, 4.76, 16.71], [0.0, 3.81, 19.92], [-1.65, 4.76, 21.58], [0.0, 3.81, 23.25], [-1.65, 2.85, 26.47], [-16.42, 1.96, 28.11], [-1.68, 2.86, 29.8], [-0.03, 4.36, 43.79], [-4.9, 1.51, 43.79], [-5.58, 4.36, 43.77], [-15.85, 1.5, 43.77], [-3.5, 4.36, 42.13], [-1.43, 1.51, 42.13], [-6.59, 0.07, 41.53], [-6.59, 2.93, 41.53], [-4.07, 1.5, 41.25], [-0.85, 4.36, 41.25], [-4.96, 4.36, 39.71], [-16.46, 1.5, 39.7], [-2.46, 0.07, 39.35], [-2.46, 2.93, 39.35], [-5.55, 1.5, 38.77], [-15.87, 4.36, 38.77], [-4.44, 4.36, 37.06], [-0.48, 1.5, 37.06], [-1.53, 4.36, 37.07], [-3.39, 1.5, 37.07], [-15.86, 4.36, 35.36], [-5.56, 1.5, 35.36], [-2.48, 0.03, 34.79], [-2.44, 2.89, 34.79], [-16.42, 1.45, 34.43], [-5.0, 4.3, 34.43], [-0.85, 4.31, 32.94], [-4.08, 1.46, 32.94], [-14.83, 0.06, 32.39], [-14.83, 2.92, 32.66], [-1.41, 1.37, 32.1], [-3.51, 4.23, 32.1], [-8.28, 4.36, 43.79], [-13.15, 1.51, 43.79], [-13.83, 4.36, 43.77], [-7.6, 1.5, 43.77], [-11.75, 4.36, 42.13], [-9.68, 1.51, 42.13], [-14.84, 0.07, 41.53], [-14.83, 2.93, 41.53], [-12.32, 1.5, 41.25], [-9.1, 4.36, 41.25], [-13.21, 4.36, 39.71], [-8.21, 1.5, 39.7], [-10.71, 0.07, 39.35], [-10.71, 2.93, 39.35], [-13.8, 1.5, 38.77], [-7.62, 4.36, 38.77], [-12.69, 4.36, 37.06], [-8.73, 1.5, 37.06], [-9.78, 4.36, 37.07], [-11.64, 1.5, 37.07], [-7.61, 4.37, 35.37], [-13.81, 1.51, 35.37], [-10.68, 0.11, 34.76], [-10.74, 2.96, 34.76], [-8.2, 1.58, 34.4], [-13.22, 4.43, 34.4], [-9.07, 4.38, 32.94], [-12.36, 1.52, 32.94], [-6.59, 0.06, 32.66], [-6.59, 2.92, 32.39], [-9.69, 1.66, 32.0], [-11.73, 4.52, 32.0]], "largest_force_eV_per_A": 0.05}, "notes_on_the_results": {"warnings": ["The joined cell has rearranged, moving an atom of W in WSe₂ by 2.0 Å, and another search could end elsewhere.", "Alone, the slab of WSe₂ has rearranged, moving an atom of W by 1.9 Å, much as in the joined cell. Its bare levels are that slab's, and the work is measured against it."]}, "run_times": ["structure search with the learned potential PET-MAD and D3 (184 atoms): 318 s on 16 vCPUs (AMD EPYC).", "r²SCAN+rVV10 potentials and edges of a bulk crystal in our DFT code (6 atoms): 6 s on 16 vCPUs (AMD EPYC).", "HSE06 band edges of a bulk crystal in our DFT code (6 atoms): 15 s on 16 vCPUs (AMD EPYC).", "r²SCAN+rVV10 relaxation of a slab in our DFT code, 7 runs (64 to 184 atoms): 104 to 1,699 s each on 16 vCPUs (AMD EPYC, Intel Xeon).", "r²SCAN+rVV10 single point of a slab in our DFT code, 3 runs (184 atoms): 381 to 597 s each on 60 vCPUs (Intel Xeon).", "r²SCAN+rVV10 single point of a slab in our DFT code, 4 runs (64 to 120 atoms): 43 to 184 s each on 16 vCPUs (AMD EPYC, Intel Xeon)."]}